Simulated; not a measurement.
{"property": "energy of slip along a plane", "host": "Ru", "host_structure": "hcp", "slip": "slip by 1/3[1 -1 0 0] on (0 0 0 1)", "condition": "−3% of normal strain", "series": ["The slip by 1/3[1 -1 0 0] on (0 0 0 1) in hcp Ru, by normal strain"], "definition": "It's the generalised stacking-fault energy: the excess over the perfect crystal, for each unit of area, as the crystal above a plane slips on that below. Its highest value is the unstable fault energy, and isn't a dislocation's Peierls barrier. On the straight path the atoms and the cell relax only along the normal. No atom relaxes along the vector, and the plane keeps its smallest cell, so a lower route may exist. The strain lies along the normal, with the plane's lattice held. Every functional's energy is at r²SCAN's constant normal stress, and counts the work done against that, which is most of the strain's effect, so their agreement on it says little.", "method": "r²SCAN, with plane waves and PAW, in a leaning periodic cell of 10 atoms with no vacuum, and one slip plane in its 21 Å. The learned potential PET-MAD mapped 77 shifts, up to 0.6 Å to either side of the straight path, in the unstrained neutral crystal. It found no route over 4% lower, and r²SCAN's top fell by under 2% when it was shaken and freed sideways. The plane waves faded out smoothly about a cutoff of 450 eV, with Gaussian smearing of 0.2 eV, and energies are taken to zero width. It was relaxed on 17×17×3 k-points, and its energy is on 32×32×4. The DFT code's search for lower electronic states ran on each final structure, and included magnetic ones. PBEsol, RPBE and LDA repeated the highest points and the end as single points on r²SCAN's structures, at 360, 360 and 360 eV. The structures were scaled by 0.996 for PBEsol, 1.011 for RPBE and 0.990 for LDA, which brings the pure host to that functional's own volume. There is no spin–orbit coupling, and no vibration or temperature. Neighbours are listed out to 3.22 Å, or to 1.22 times the nearest one's distance if that is more.", "known_errors": "The energy of slip hasn't been checked against measurements. Cells half as long again moved six curves' tops by 0.3% on average. A search on a wider grid, with about four times the points, found no lower unbroken path for any of 20 curves drawn at random. The effect of strain or of carriers hasn't been checked against measurements.", "geometry_r2SCAN": {"vector_in_the_printed_cells_ang": [0.0, 1.561, 0.0], "its_length_ang": 1.561, "gap_between_the_atomic_planes_ang": 2.067}, "straight_path": {"highest_energy_mJ_per_m2": {"r2SCAN": 1255, "PBEsol": 1276, "RPBE": 1150, "LDA": 1311}, "agreement": "The methods agree on the sign. They span 161, or 13% of their mean size.", "its_share_of_the_vector": 0.57, "steepest_slope_r2SCAN_GPa": 22.76, "curve_r2SCAN": {"share_of_the_vector": [0.1, 0.2, 0.3, 0.4, 0.5, 0.57, 0.6, 0.7, 0.8, 0.9, 1.0], "energy_mJ_per_m2": [119, 414, 763, 1054, 1221, 1255, 1249, 1165, 1024, 898, 846], "restoring_stress_GPa": [14.33, 21.84, 21.31, 14.9, 6.02, -0.04, -2.35, -7.95, -9.41, -6.4, 0.0], "expansion_along_the_normal_ang": [0.01, 0.02, 0.05, 0.07, 0.09, 0.1, 0.1, 0.09, 0.08, 0.08, 0.07], "shortest_distance_across_the_plane_ang": ["Ru–Ru 2.56", "Ru–Ru 2.55", "Ru–Ru 2.56", "Ru–Ru 2.57", "Ru–Ru 2.59", "Ru–Ru 2.59", "Ru–Ru 2.60", "Ru–Ru 2.60", "Ru–Ru 2.61", "Ru–Ru 2.62", "Ru–Ru 2.66"]}, "at_the_highest_point_r2SCAN": {"on_the_coarser_mesh_mJ_per_m2": 1232, "nearest_inequivalent_atoms": [{"element": "Ru", "height_ang": -5.21, "neighbours_ang": "3 Ru at 2.581, 3 Ru at 2.600, 6 Ru at 2.704", "bader_charge_e": 0.0}, {"element": "Ru", "height_ang": -3.15, "neighbours_ang": "3 Ru at 2.574, 3 Ru at 2.581, 6 Ru at 2.704", "bader_charge_e": 0.02}, {"element": "Ru", "height_ang": -1.11, "neighbours_ang": "3 Ru at 2.574, 2 Ru at 2.595, 6 Ru at 2.704, 1 Ru at 3.143", "bader_charge_e": -0.02}], "cell_ang": [[2.704, 0.0, 0.0], [1.352, 2.342, 0.0], [0.0, 0.89, 20.769]], "atoms_ang": ["Ru 1.352 0.781 0.974", "Ru 2.704 1.561 3.052", "Ru 1.352 0.781 5.108", "Ru 2.704 1.561 7.154", "Ru 1.352 1.671 9.366", "Ru 2.704 2.451 11.412", "Ru 1.352 1.671 13.467", "Ru 2.704 2.451 15.546", "Ru 1.352 1.671 17.614", "Ru 2.704 2.451 19.675"]}}, "energy_at_the_straight_path's_end_mJ_per_m2": {"r2SCAN": 846, "PBEsol": 829, "RPBE": 765, "LDA": 849}, "perfect_crystal_r2SCAN": {"space_group": "P6_3/mmc (194)", "unstrained_cell_to_which_the_indices_refer": {"a_ang": 2.704, "b_ang": 2.704, "c_ang": 4.263, "alpha": 90.0, "beta": 90.0, "gamma": 120.0}, "bulk_modulus_at_fixed_shape_and_sites_GPa": 338, "stress_xx_yy_zz_GPa_tension_positive": [-6.4, -6.4, -23.1], "atoms": [{"element": "Ru", "neighbours_ang": "6 Ru at 2.591, 6 Ru at 2.704", "bader_charge_e": 0.0}]}, "run_times": ["r²SCAN relaxation of the perfect crystal, in the DFT code (2 atoms): 19 s on 8 vCPUs (AMD EPYC).", "a search of paths of slip on the learned potential PET-MAD (6 atoms): 23 s on 16 vCPUs (AMD EPYC).", "r²SCAN single points of the perfect crystal, in the DFT code (10 atoms): 53 s on 8 vCPUs (AMD EPYC).", "r²SCAN relaxations and single points along a slip, in the DFT code, 3 runs (10 atoms): 127 to 1,001 s each on 16 vCPUs (AMD EPYC).", "PBEsol search for the perfect crystal's volume, in the DFT code (2 atoms): 7 s on 8 vCPUs (AMD EPYC).", "PBEsol single points on r²SCAN's structures, in the DFT code (10 atoms): 88 s on 16 vCPUs (AMD EPYC).", "RPBE search for the perfect crystal's volume, in the DFT code (2 atoms): 9 s on 8 vCPUs (AMD EPYC).", "RPBE single points on r²SCAN's structures, in the DFT code (10 atoms): 102 s on 16 vCPUs (AMD EPYC).", "LDA search for the perfect crystal's volume, in the DFT code (2 atoms): 7 s on 8 vCPUs (AMD EPYC).", "LDA single points on r²SCAN's structures, in the DFT code (10 atoms): 71 s on 16 vCPUs (AMD EPYC)."]}